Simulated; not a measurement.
{"formula": "SrAg2P4O12", "space_group": "P4/nbm", "property": "core-level binding energy in X-ray photoemission", "of": {"line": "Sr 3d5/2"}, "method": {"name": "HSE06 without the valence electrons' spin–orbit coupling, with a core electron taken out of one atom in a supercell of 76 atoms, and the valence electrons relaxed (ΔSCF)", "program": "dft", "known_error": "In our tests without moments, this calculation in HSE06 put 15 measured lines of elements past Ti too low by 0.4 to 2.8 eV, so only differences between one element's crystals should be set against measurements."}, "notes": ["The hole leaves the supercell charged. The DFT code adds 0.73 eV for its periodic images, with the electrons' permittivity of 2.8 that it gives in r²SCAN.", "Counted from the valence band's top, an energy tells as much of that top as of the atom's charge, and a spectrum that is counted from the Fermi level would lie higher.", "The energies are the calculation's own, with no measured line to set their scale. In the supercell, the DFT code's search for a lower state of the electrons was off. Satellites, vibrations and surfaces are left out.", "The remaining notes are on the crystal's structure and ground state.", "r²SCAN puts Cu's and Ag's filled d levels too high, so such a compound's gap is typically 0.8 to 1.5 eV too narrow, and can close."], "structure": {"origin_choice": 2, "cell": {"a": 9.918, "c": 5.122}, "sites": [["Ag", "4e", 0, 0, 0], ["Sr", "2a", 0.25, 0.25, 0], ["P", "8l", 0.5374, 0.25, 0.5], ["O", "8m", 0.1397, 0.8603, 0.3799], ["O", "16n", 0.0378, 0.1929, 0.2744]], "relaxed_in": "r²SCAN", "starting_structure": "a guess, made by putting other elements into another crystal's structure, and relaxing or resizing it with learned potentials"}, "values": {"binding_energy_from_the_valence_band_top_eV": 130.49, "counted_from": "the valence band's top"}, "ground_state": {"method": "r²SCAN", "program": "dft", "energy_above_hull_meV_per_atom": 0, "magnetic_order": "none"}, "notes_on_the_results": {"notes": ["The same calculation in plain r²SCAN gives 132.80 eV. Part of that difference is the core's own, and alike in all of the element's crystals."]}, "run_times": {"this_property": ["HSE06 single point (38 atoms, 8 k-points): 23 s on 16 vCPUs (AMD EPYC).", "r²SCAN DFPT permittivity and Born charges with their ground state (38 atoms, 24 k-points, further k-points of its own for the field's response): 27 s on 16 vCPUs (AMD EPYC).", "pydefect, image-charge correction: 1 s on 4 vCPUs (Intel Xeon).", "HSE06 ΔSCF core-level binding energy from a ground state and a spin-polarised core-hole run (76 atoms, 4 k-points): 20 min on 16 vCPUs (AMD EPYC).", "r²SCAN single point (38 atoms, 8 k-points): 10 s on 4 vCPUs (AMD EPYC).", "r²SCAN ΔSCF core-level binding energy from a ground state and a spin-polarised core-hole run (76 atoms, 4 k-points): 48 s on 16 vCPUs (AMD EPYC).", "Together these used 5.9 vCPU-hours."]}}